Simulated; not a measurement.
{"series": "Pairs of an interstitial F with a defect on a site of O in monoclinic ZrO2, at the charge 0", "what_changes": "the partner", "about": "These values are gathered from the members' own records, and the series may have further members that aren't given here. A pair of members is compared in the methods that have both. The methods disagree on it if two put it in opposite orders, each by more than any stated margin, and it's otherwise too close to tell if one is within that margin. Signs are counted likewise. A percentage is null where the mean size is within the margin. Agreement between methods doesn't show that they're right.", "quantities": [{"quantity": "the relaxation volume, in Å³", "methods_and_checks": ["Plane-wave PAW DFT, from supercells' stresses, with each method on its own lattice. Against measurements, and as a share of their mean size, HSE06 missed the volumes of 12 dopants in Si, Ge, GaAs and diamond by 20% on average, the pressure shifts of 16 levels in Si, Ge, GaAs and InP by 19%, and the traceless dipoles of 6 defects in Si and diamond by 26%, with every clear sign right. Most of those levels' shifts are largely the band's own. No other host was checked, and so no oxide or nitride."], "members": [{"member": "Cl on a site of O", "HSE06": 7.5, "DD-r²SCAN": 7.9, "r²SCAN": 8.5}, {"member": "F on a site of O", "HSE06": 0.1, "DD-r²SCAN": 0.0, "r²SCAN": 0.4}], "agreement": {"margin": 0.7, "all methods": {"on_each_member's_sign": {"agree": 1, "disagree": 0, "too_close_to_tell": 1}, "on_each_pair's_order": {"agree": 1, "disagree": 0}}, "DD-r²SCAN against HSE06": {"on_each_member's_sign": {"agree": 1, "disagree": 0, "too_close_to_tell": 1}, "on_each_pair's_order": {"agree": 1, "disagree": 0}, "mean_difference": 0.15, "mean_absolute_difference_as_percent_of_the_mean_size": 6.6, "mean_absolute_difference_in_changes_between_members_as_percent_of_their_mean_size": 6.8}, "r²SCAN against HSE06": {"on_each_member's_sign": {"agree": 1, "disagree": 0, "too_close_to_tell": 1}, "on_each_pair's_order": {"agree": 1, "disagree": 0}, "mean_difference": 0.65, "mean_absolute_difference_as_percent_of_the_mean_size": 17.1, "mean_absolute_difference_in_changes_between_members_as_percent_of_their_mean_size": 9.5}}}]}